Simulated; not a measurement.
{"series": "The (110) films of NiAl (CsCl type), with O on the upper face", "what_changes": "the thickness", "about": "These values are gathered from the members' own records, and the series may have further members that aren't given here. A pair of members is compared in the methods that have both. The methods disagree on it if two put it in opposite orders, each by more than any stated margin, and it's otherwise too close to tell if one is within that margin. Signs are counted likewise. A percentage is null where the mean size is within the margin. Agreement between methods doesn't show that they're right.", "quantities": [{"quantity": "the ballistic conductance per area along [001], in 1/(fΩ m²)", "methods_and_checks": ["Plane-wave DFT in VASP, for perfect, free-standing cuts through the crystal, relaxed in r²SCAN, and scaled to each other method's lattice. The cover has one atom in each repeat of the bare film, or 8.6 per nm². It's perfectly ordered, so it changes the bands but scatters nothing. Its atoms lie 2.9 Å apart, in rows that are 4.0 Å apart and run at 0° to [001] and 90° to [1-10]. Sizes are nominal. The ballistic conductance counts the open channels at 300 K, and isn't a resistivity. It hasn't been checked against measurements."], "members": [{"member": "0.61 nm, of Al3Ni3O", "r²SCAN": 0.857, "PBEsol": 0.848, "RPBE": 0.807}, {"member": "1.21 nm, of Al6Ni6O", "r²SCAN": 0.76, "PBEsol": 0.766, "RPBE": 0.736}, {"member": "1.82 nm, of Al9Ni9O", "r²SCAN": 0.847, "PBEsol": 0.849, "RPBE": 0.811}, {"member": "3.04 nm, of Al15Ni15O", "r²SCAN": 0.825, "PBEsol": 0.824, "RPBE": 0.793}], "agreement": {"margin": 0.03, "all methods": {"on_each_member's_sign": {"agree": 4, "disagree": 0}, "on_each_pair's_order": {"agree": 3, "disagree": 0, "too_close_to_tell": 3}}, "PBEsol against r²SCAN": {"on_each_member's_sign": {"agree": 4, "disagree": 0}, "on_each_pair's_order": {"agree": 3, "disagree": 0, "too_close_to_tell": 3}, "mean_difference": -0.0005, "mean_absolute_difference_as_percent_of_the_mean_size": 0.5, "mean_absolute_difference_in_changes_between_members_as_percent_of_their_mean_size": 15.3}, "RPBE against r²SCAN": {"on_each_member's_sign": {"agree": 4, "disagree": 0}, "on_each_pair's_order": {"agree": 3, "disagree": 0, "too_close_to_tell": 3}, "mean_difference": -0.0355, "mean_absolute_difference_as_percent_of_the_mean_size": 4.3, "mean_absolute_difference_in_changes_between_members_as_percent_of_their_mean_size": 26.2}}}, {"quantity": "the ballistic conductance per area along [1-10], in 1/(fΩ m²)", "methods_and_checks": ["Plane-wave DFT in VASP, for perfect, free-standing cuts through the crystal, relaxed in r²SCAN, and scaled to each other method's lattice. The cover has one atom in each repeat of the bare film, or 8.6 per nm². It's perfectly ordered, so it changes the bands but scatters nothing. Its atoms lie 2.9 Å apart, in rows that are 4.0 Å apart and run at 0° to [001] and 90° to [1-10]. Sizes are nominal. The ballistic conductance counts the open channels at 300 K, and isn't a resistivity. It hasn't been checked against measurements."], "members": [{"member": "0.61 nm, of Al3Ni3O", "r²SCAN": 0.39, "PBEsol": 0.409, "RPBE": 0.395}, {"member": "1.21 nm, of Al6Ni6O", "r²SCAN": 0.498, "PBEsol": 0.501, "RPBE": 0.485}, {"member": "1.82 nm, of Al9Ni9O", "r²SCAN": 0.582, "PBEsol": 0.593, "RPBE": 0.569}, {"member": "3.04 nm, of Al15Ni15O", "r²SCAN": 0.61, "PBEsol": 0.626, "RPBE": 0.611}], "agreement": {"margin": 0.03, "all methods": {"on_each_member's_sign": {"agree": 4, "disagree": 0}, "on_each_pair's_order": {"agree": 5, "disagree": 0, "too_close_to_tell": 1}}, "PBEsol against r²SCAN": {"on_each_member's_sign": {"agree": 4, "disagree": 0}, "on_each_pair's_order": {"agree": 5, "disagree": 0, "too_close_to_tell": 1}, "mean_difference": 0.0122, "mean_absolute_difference_as_percent_of_the_mean_size": 2.4, "mean_absolute_difference_in_changes_between_members_as_percent_of_their_mean_size": 7.1}, "RPBE against r²SCAN": {"on_each_member's_sign": {"agree": 4, "disagree": 0}, "on_each_pair's_order": {"agree": 5, "disagree": 0, "too_close_to_tell": 1}, "mean_difference": -0.005, "mean_absolute_difference_as_percent_of_the_mean_size": 1.5, "mean_absolute_difference_in_changes_between_members_as_percent_of_their_mean_size": 9.1}}}, {"quantity": "the adsorption energy over half a molecule, in eV", "methods_and_checks": ["Plane-wave DFT in VASP, for perfect, free-standing cuts through the crystal, relaxed in r²SCAN, and scaled to each other method's lattice. The cover has one atom in each repeat of the bare film, or 8.6 per nm². It's perfectly ordered, so it changes the bands but scatters nothing. Its atoms lie 2.9 Å apart, in rows that are 4.0 Å apart and run at 0° to [001] and 90° to [1-10]. Sizes are nominal. The ballistic conductance counts the open channels at 300 K, and isn't a resistivity. It hasn't been checked against measurements."], "members": [{"member": "0.61 nm, of Al3Ni3O", "r²SCAN": -3.72, "PBEsol": -3.56, "RPBE": -3.2}, {"member": "1.21 nm, of Al6Ni6O", "r²SCAN": -3.66, "PBEsol": -3.5, "RPBE": -3.14}, {"member": "1.82 nm, of Al9Ni9O", "r²SCAN": -3.66, "PBEsol": -3.51, "RPBE": -3.14}, {"member": "3.04 nm, of Al15Ni15O", "r²SCAN": -3.66, "PBEsol": -3.51, "RPBE": -3.14}], "agreement": {"margin": 0.03, "all methods": {"on_each_member's_sign": {"agree": 4, "disagree": 0}, "on_each_pair's_order": {"agree": 3, "disagree": 0, "too_close_to_tell": 3}}, "PBEsol against r²SCAN": {"on_each_member's_sign": {"agree": 4, "disagree": 0}, "on_each_pair's_order": {"agree": 3, "disagree": 0, "too_close_to_tell": 3}, "mean_difference": 0.155, "mean_absolute_difference_as_percent_of_the_mean_size": 4.2, "mean_absolute_difference_in_changes_between_members_as_percent_of_their_mean_size": 22.2}, "RPBE against r²SCAN": {"on_each_member's_sign": {"agree": 4, "disagree": 0}, "on_each_pair's_order": {"agree": 3, "disagree": 0, "too_close_to_tell": 3}, "mean_difference": 0.52, "mean_absolute_difference_as_percent_of_the_mean_size": 14.1, "mean_absolute_difference_in_changes_between_members_as_percent_of_their_mean_size": 0.0}}}]}